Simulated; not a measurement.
{"formula": "Y2PtCu", "space_group": "Pmc2_1", "property": "plasma frequency and Fermi velocity", "method": {"name": "r²SCAN", "program": "The DFT code and BoltzTraP2 26.3.1", "known_error": "In our tests on 28 metals, its plasma frequencies missed the measured ones by 13% in the median and were mostly too high, most of all in the magnets Fe and FeSn, at 1.7 and 2.6 times the measured."}, "notes": ["BoltzTraP2 interpolated the bands from 520 irreducible k-points. The sums over the Fermi surface are at 300 K, without spin–orbit coupling. The plasma frequency is Drude's, unscreened. All electrons are taken to have one mean free path λ, which isn't calculated. Correlations that make electrons heavier are left out."], "structure": {"cell": {"a": 4.436, "b": 5.509, "c": 7.155}, "sites": [["Y", "2a", 0, 0.1175, 0], ["Y", "2b", 0.5, 0.3932, 0.3676], ["Pt", "2a", 0, 0.381, 0.6474], ["Cu", "2b", 0.5, 0.1117, 0.7192]], "relaxed_in": "r²SCAN", "starting_structure": "a guess, made by putting other elements into another crystal's structure, and relaxing or resizing it with learned potentials"}, "values": {"plasma_frequency_eV": 3.3, "rms_fermi_velocity_1e5_m_per_s": 3.9, "resistivity_times_mean_free_path_1e-16_ohm_m2": 18.6, "lowest_plasma_frequency_eV": 2.89, "highest_plasma_frequency_eV": 3.71, "resistivity_times_mean_free_path_along_best_axis_1e-16_ohm_m2": 14.4, "resistivity_times_mean_free_path_along_worst_axis_1e-16_ohm_m2": 24.4}, "ground_state": {"method": "r²SCAN", "program": "dft", "energy_above_hull_meV_per_atom": 0, "magnetic_order": "none"}, "notes_on_the_results": {"notes": ["The plasma frequency is 3.71 eV along c, 3.24 along a and 2.89 along b, with a root mean square of 3.30. On their own k-mesh, these sums have 0.60 states per eV and atom at the Fermi level.", "The resistivity times λ is 14.4 × 10⁻¹⁶ Ω m² along c, 19.6 along a and 24.4 along b, with a harmonic mean of 18.6."]}, "run_times": {"this_property": ["r²SCAN single point with band energies (8 atoms, 240 k-points, bands at 84 k-points): 35 s on 4 vCPUs (Intel Xeon).", "r²SCAN single point with band energies, 4 runs (8 atoms, 240 k-points): from 10 s (bands at 210 k-points) to 25 s (bands at 320 k-points) on 16 vCPUs (AMD EPYC), summing to 73 s.", "BoltzTraP2, band interpolation and Boltzmann transport, 3 runs (8 atoms, 6 bands): from 4 s (210 irreducible k-points) to 5 s (84 irreducible k-points) on 4 vCPUs (Intel Xeon), summing to 13 s.", "Together these used 23 vCPU-minutes."]}}